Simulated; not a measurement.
{"series": "Selective deposition: HfCp₂Cl₂ [dichlorobis(cyclopentadienyl)hafnium] on a layer of each inhibitor on bare Ru(0001)", "what_changes": "the inhibitor", "about": "These values are gathered from the members' own records, and the series may have further members that aren't given here. A pair of members is compared in the methods that have both. The methods disagree on it if two put it in opposite orders, each by more than any stated margin, and it's otherwise too close to tell if one is within that margin. Signs are counted likewise. A percentage is null where the mean size is within the margin. Agreement between methods doesn't show that they're right.", "quantities": [{"quantity": "the whole precursor's adsorption energy on the full layer, in eV", "methods_and_checks": ["Plane-wave PAW DFT on slabs in the DFT code. Learned potentials proposed the structures, r²SCAN+rVV10 converged them, and any other method is a single point on those. Energies have no zero-point terms. Each member has the fastest of its searched reactions, by transition-state theory at 250 °C and 10 Pa, so the sort can change along the series. A product can fall back until its by-product leaves, or until a further step uses it up, which is assumed to take a second. An H atom that splits off an arriving molecule on a metal is assumed not to return. The layer is one packing in a small periodic cell, on an ideal slab, and a missing molecule repeats in every cell. A real layer has a range of gaps, and boundaries and dirt, and can spread aside to make room. A co-reactant can also change it, as by hydrolysing a silane's remaining ligands. So these numbers don't say whether a real film grows. No barrier in a layer has been checked against a measurement. Forty cases on layers were searched again, from another seed and with twice the effort. In r²SCAN+rVV10, 76 bound states moved by 0.06 eV on average (5% of the binding), and three were lower by 0.2 to 0.9 eV. 126 reactions' tops moved by 0.15 eV (13% of their mean distance from the gas's level): 12 were lower by 0.2 to 1.3 eV, and 14 higher by 0.2 to 1.0. So the fastest rate at 250 °C moved over a hundredfold on 17 of 75 faces. Both searches share their potentials and their rules for sites, and can miss the same path. These are calculated steps on ideal slabs, and no forecast of whether or where a film grows, even where the methods agree. A rule that we built on such steps called 22 of 50 published cases of selective deposition rightly (44%), where always saying “no selectivity” gets 25."], "members": [{"member": "Hacac [acetylacetone (enol)]", "r²SCAN+rVV10": -0.96, "rev-vdW-DF2": -0.84, "optB88-vdW": -1.12}, {"member": "SiMe₂(NMe₂)₂ [bis(dimethylamino)dimethylsilane]", "r²SCAN+rVV10": -0.65, "rev-vdW-DF2": -0.57, "optB88-vdW": -0.81}, {"member": "SiMe₃(NMe₂) [(dimethylamino)trimethylsilane]", "r²SCAN+rVV10": -0.57, "rev-vdW-DF2": -0.49, "optB88-vdW": -0.71}, {"member": "aniline", "r²SCAN+rVV10": -1.05, "rev-vdW-DF2": -0.82, "optB88-vdW": -1.05}]}, {"quantity": "the energy of the fastest reaction's top on the full layer, from the reactants, in eV", "methods_and_checks": ["Plane-wave PAW DFT on slabs in the DFT code. Learned potentials proposed the structures, r²SCAN+rVV10 converged them, and any other method is a single point on those. Energies have no zero-point terms. Each member has the fastest of its searched reactions, by transition-state theory at 250 °C and 10 Pa, so the sort can change along the series. A product can fall back until its by-product leaves, or until a further step uses it up, which is assumed to take a second. An H atom that splits off an arriving molecule on a metal is assumed not to return. The layer is one packing in a small periodic cell, on an ideal slab, and a missing molecule repeats in every cell. A real layer has a range of gaps, and boundaries and dirt, and can spread aside to make room. A co-reactant can also change it, as by hydrolysing a silane's remaining ligands. So these numbers don't say whether a real film grows. No barrier in a layer has been checked against a measurement. Forty cases on layers were searched again, from another seed and with twice the effort. In r²SCAN+rVV10, 76 bound states moved by 0.06 eV on average (5% of the binding), and three were lower by 0.2 to 0.9 eV. 126 reactions' tops moved by 0.15 eV (13% of their mean distance from the gas's level): 12 were lower by 0.2 to 1.3 eV, and 14 higher by 0.2 to 1.0. So the fastest rate at 250 °C moved over a hundredfold on 17 of 75 faces. Both searches share their potentials and their rules for sites, and can miss the same path. These are calculated steps on ideal slabs, and no forecast of whether or where a film grows, even where the methods agree. A rule that we built on such steps called 22 of 50 published cases of selective deposition rightly (44%), where always saying “no selectivity” gets 25."], "members": [{"member": "Hacac [acetylacetone (enol)]", "note": "[C₅H₇O₂]* + HfCp₂Cl₂ → Cl* + [C₅H₇O₂]Hf(C₅H₅)₂Cl*, where the inhibitor's group is in square brackets.", "r²SCAN+rVV10": 0.03, "rev-vdW-DF2": 0.2, "optB88-vdW": -0.03}, {"member": "SiMe₂(NMe₂)₂ [bis(dimethylamino)dimethylsilane]", "note": "HfCp₂Cl₂ → C₁₀H₉Cl₂Hf* + H*, by C–H scission. Somewhere on its path inhibitors have moved across the face, with no barrier calculated for that.", "r²SCAN+rVV10": 0.75, "rev-vdW-DF2": 1.1, "optB88-vdW": 0.94}, {"member": "SiMe₃(NMe₂) [(dimethylamino)trimethylsilane]", "note": "HfCp₂Cl₂ → C₁₀H₉Cl₂Hf* + H*, by C–H scission. Somewhere on its path inhibitors have moved across the face, with no barrier calculated for that.", "r²SCAN+rVV10": -0.39, "rev-vdW-DF2": -0.12, "optB88-vdW": -0.23}, {"member": "aniline", "note": "HfCp₂Cl₂ → C₁₀H₉Cl₂Hf* + H*, by C–H scission.", "r²SCAN+rVV10": -0.57, "rev-vdW-DF2": -0.28, "optB88-vdW": -0.41}]}, {"quantity": "the whole precursor's adsorption energy on the layer with one molecule missing, in eV", "methods_and_checks": ["Plane-wave PAW DFT on slabs in the DFT code. Learned potentials proposed the structures, r²SCAN+rVV10 converged them, and any other method is a single point on those. Energies have no zero-point terms. Each member has the fastest of its searched reactions, by transition-state theory at 250 °C and 10 Pa, so the sort can change along the series. A product can fall back until its by-product leaves, or until a further step uses it up, which is assumed to take a second. An H atom that splits off an arriving molecule on a metal is assumed not to return. The layer is one packing in a small periodic cell, on an ideal slab, and a missing molecule repeats in every cell. A real layer has a range of gaps, and boundaries and dirt, and can spread aside to make room. A co-reactant can also change it, as by hydrolysing a silane's remaining ligands. So these numbers don't say whether a real film grows. No barrier in a layer has been checked against a measurement. Forty cases on layers were searched again, from another seed and with twice the effort. In r²SCAN+rVV10, 76 bound states moved by 0.06 eV on average (5% of the binding), and three were lower by 0.2 to 0.9 eV. 126 reactions' tops moved by 0.15 eV (13% of their mean distance from the gas's level): 12 were lower by 0.2 to 1.3 eV, and 14 higher by 0.2 to 1.0. So the fastest rate at 250 °C moved over a hundredfold on 17 of 75 faces. Both searches share their potentials and their rules for sites, and can miss the same path. These are calculated steps on ideal slabs, and no forecast of whether or where a film grows, even where the methods agree. A rule that we built on such steps called 22 of 50 published cases of selective deposition rightly (44%), where always saying “no selectivity” gets 25."], "members": [{"member": "Hacac [acetylacetone (enol)]", "r²SCAN+rVV10": -1.16, "rev-vdW-DF2": -0.89, "optB88-vdW": -1.13}, {"member": "SiMe₂(NMe₂)₂ [bis(dimethylamino)dimethylsilane]", "r²SCAN+rVV10": -1.23, "rev-vdW-DF2": -1.04}, {"member": "SiMe₃(NMe₂) [(dimethylamino)trimethylsilane]", "r²SCAN+rVV10": -1.86, "rev-vdW-DF2": -1.45, "optB88-vdW": -1.51}, {"member": "aniline", "r²SCAN+rVV10": -1.68, "rev-vdW-DF2": -1.3, "optB88-vdW": -1.39}]}, {"quantity": "the energy of the fastest reaction's top on the layer with one molecule missing, from the reactants, in eV", "methods_and_checks": ["Plane-wave PAW DFT on slabs in the DFT code. Learned potentials proposed the structures, r²SCAN+rVV10 converged them, and any other method is a single point on those. Energies have no zero-point terms. Each member has the fastest of its searched reactions, by transition-state theory at 250 °C and 10 Pa, so the sort can change along the series. A product can fall back until its by-product leaves, or until a further step uses it up, which is assumed to take a second. An H atom that splits off an arriving molecule on a metal is assumed not to return. The layer is one packing in a small periodic cell, on an ideal slab, and a missing molecule repeats in every cell. A real layer has a range of gaps, and boundaries and dirt, and can spread aside to make room. A co-reactant can also change it, as by hydrolysing a silane's remaining ligands. So these numbers don't say whether a real film grows. No barrier in a layer has been checked against a measurement. Forty cases on layers were searched again, from another seed and with twice the effort. In r²SCAN+rVV10, 76 bound states moved by 0.06 eV on average (5% of the binding), and three were lower by 0.2 to 0.9 eV. 126 reactions' tops moved by 0.15 eV (13% of their mean distance from the gas's level): 12 were lower by 0.2 to 1.3 eV, and 14 higher by 0.2 to 1.0. So the fastest rate at 250 °C moved over a hundredfold on 17 of 75 faces. Both searches share their potentials and their rules for sites, and can miss the same path. These are calculated steps on ideal slabs, and no forecast of whether or where a film grows, even where the methods agree. A rule that we built on such steps called 22 of 50 published cases of selective deposition rightly (44%), where always saying “no selectivity” gets 25."], "members": [{"member": "Hacac [acetylacetone (enol)]", "note": "HfCp₂Cl₂ → C₁₀H₉Cl₂Hf* + H*, by C–H scission.", "r²SCAN+rVV10": -0.3, "rev-vdW-DF2": 0.01, "optB88-vdW": -0.12}, {"member": "SiMe₂(NMe₂)₂ [bis(dimethylamino)dimethylsilane]", "note": "HfCp₂Cl₂ → Hf(C₅H₅)₂Cl* + Cl*. Its top is a constrained structure, and no saddle.", "r²SCAN+rVV10": -0.76, "rev-vdW-DF2": -0.32, "optB88-vdW": -0.3}, {"member": "SiMe₃(NMe₂) [(dimethylamino)trimethylsilane]", "note": "HfCp₂Cl₂ → Hf(C₅H₅)₂Cl* + Cl*. Its top is a constrained structure, and no saddle.", "rev-vdW-DF2": -0.95, "optB88-vdW": -1.23}, {"member": "aniline", "note": "HfCp₂Cl₂ → Hf(C₅H₅)₂Cl* + Cl*.", "r²SCAN+rVV10": -1.67, "rev-vdW-DF2": -1.26, "optB88-vdW": -1.33}]}]}